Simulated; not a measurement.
{"series": "Diffusion of Cl in place of Al, with one Al vacancy, along grain boundaries of Al3Sc (L12)", "what_changes": "the boundary", "about": "These values are gathered from the members' own records, and the series may have further members that aren't given here. A pair of members is compared in the methods that have both. The methods disagree on it if two put it in opposite orders, each by more than any stated margin, and it's otherwise too close to tell if one is within that margin. Signs are counted likewise. A percentage is null where the mean size is within the margin. Agreement between methods doesn't show that they're right.", "quantities": [{"quantity": "migration barrier in the easiest direction, in eV", "methods_and_checks": ["r²SCAN forms and saddles in the DFT code, from a learned potential's search, with the other methods as single points on those structures, scaled to their own lattices. They're at 0 K, with one defect in a small periodic cell. Each migration barrier counts from the lowest state in its own cell, so a boundary that binds the mover can have a higher one than the crystal and still carry more. A migration barrier leaves out the cost of forming the defect. Antisites weren't sought beside a guest, while one of the host's own defects stands for any small group that was found with that atom less or more. Too few measurements could be compared to pass or fail our migration barriers in conducting compounds. The mean error of r²SCAN was 1.56 eV for 3 loosely measured activation energies of guests in films of TiN (205% of their size, with all of ours too high). Such measurements disagree widely, and a film may have open gaps between its grains."], "members": [{"member": "Σ11 (113)[1-10] symmetric tilt boundary", "note": "At the boundary a lone Al vacancy's lowest form has antisites in r²SCAN. Those weren't sought systematically beside the guest, so the pair may be only metastable, and its values don't compare with that vacancy's.", "r²SCAN": 1.84, "PBEsol": 1.7, "RPBE": 1.64}, {"member": "Σ5 (210)[001] symmetric tilt boundary", "r²SCAN": 1.57, "PBEsol": 1.37, "RPBE": 1.29}, {"member": "Σ3 (112)[1-10] symmetric tilt boundary", "r²SCAN": 1.89, "PBEsol": 1.56, "RPBE": 1.64}, {"member": "Σ5 (310)[001] symmetric tilt boundary", "r²SCAN": 1.56, "PBEsol": 1.38, "RPBE": 1.32}], "agreement": {"margin": 0.05, "all methods": {"on_each_member's_sign": {"agree": 4, "disagree": 0}, "on_each_pair's_order": {"agree": 4, "disagree": 0, "too_close_to_tell": 2}}, "PBEsol against r²SCAN": {"on_each_member's_sign": {"agree": 4, "disagree": 0}, "on_each_pair's_order": {"agree": 4, "disagree": 0, "too_close_to_tell": 2}, "mean_difference": -0.213, "mean_absolute_difference_as_percent_of_the_mean_size": 12.4, "mean_absolute_difference_in_changes_between_members_as_percent_of_their_mean_size": 46.8}, "RPBE against r²SCAN": {"on_each_member's_sign": {"agree": 4, "disagree": 0}, "on_each_pair's_order": {"agree": 4, "disagree": 0, "too_close_to_tell": 2}, "mean_difference": -0.243, "mean_absolute_difference_as_percent_of_the_mean_size": 14.1, "mean_absolute_difference_in_changes_between_members_as_percent_of_their_mean_size": 19.8}}}, {"quantity": "segregation energy of the lowest state, in eV (negative where it's bound)", "methods_and_checks": ["r²SCAN forms and saddles in the DFT code, from a learned potential's search, with the other methods as single points on those structures, scaled to their own lattices. They're at 0 K, with one defect in a small periodic cell. Each migration barrier counts from the lowest state in its own cell, so a boundary that binds the mover can have a higher one than the crystal and still carry more. A migration barrier leaves out the cost of forming the defect. Antisites weren't sought beside a guest, while one of the host's own defects stands for any small group that was found with that atom less or more. Too few measurements could be compared to pass or fail our migration barriers in conducting compounds. The mean error of r²SCAN was 1.56 eV for 3 loosely measured activation energies of guests in films of TiN (205% of their size, with all of ours too high). Such measurements disagree widely, and a film may have open gaps between its grains. "], "members": [{"member": "Σ11 (113)[1-10] symmetric tilt boundary", "note": "At the boundary a lone Al vacancy's lowest form has antisites in r²SCAN. Those weren't sought systematically beside the guest, so the pair may be only metastable, and its values don't compare with that vacancy's.", "r²SCAN": -1.08, "PBEsol": -0.89, "RPBE": -0.85}, {"member": "Σ5 (210)[001] symmetric tilt boundary", "r²SCAN": -2.43, "PBEsol": -2.3, "RPBE": -2.07}, {"member": "Σ3 (112)[1-10] symmetric tilt boundary", "r²SCAN": -1.78, "PBEsol": -1.53, "RPBE": -1.39}, {"member": "Σ5 (310)[001] symmetric tilt boundary", "r²SCAN": -2.47, "PBEsol": -2.31, "RPBE": -2.11}], "agreement": {"margin": 0.05, "all methods": {"on_each_member's_sign": {"agree": 4, "disagree": 0}, "on_each_pair's_order": {"agree": 5, "disagree": 0, "too_close_to_tell": 1}}, "PBEsol against r²SCAN": {"on_each_member's_sign": {"agree": 4, "disagree": 0}, "on_each_pair's_order": {"agree": 5, "disagree": 0, "too_close_to_tell": 1}, "mean_difference": 0.183, "mean_absolute_difference_as_percent_of_the_mean_size": 9.4, "mean_absolute_difference_in_changes_between_members_as_percent_of_their_mean_size": 8.1}, "RPBE against r²SCAN": {"on_each_member's_sign": {"agree": 4, "disagree": 0}, "on_each_pair's_order": {"agree": 5, "disagree": 0, "too_close_to_tell": 1}, "mean_difference": 0.335, "mean_absolute_difference_as_percent_of_the_mean_size": 17.3, "mean_absolute_difference_in_changes_between_members_as_percent_of_their_mean_size": 10.0}}}, {"quantity": "migration barrier in the easiest direction less the perfect crystal's, in eV", "methods_and_checks": ["r²SCAN forms and saddles in the DFT code, from a learned potential's search, with the other methods as single points on those structures, scaled to their own lattices. They're at 0 K, with one defect in a small periodic cell. Each migration barrier counts from the lowest state in its own cell, so a boundary that binds the mover can have a higher one than the crystal and still carry more. A migration barrier leaves out the cost of forming the defect. Antisites weren't sought beside a guest, while one of the host's own defects stands for any small group that was found with that atom less or more. Too few measurements could be compared to pass or fail our migration barriers in conducting compounds. The mean error of r²SCAN was 1.56 eV for 3 loosely measured activation energies of guests in films of TiN (205% of their size, with all of ours too high). Such measurements disagree widely, and a film may have open gaps between its grains."], "members": [{"member": "Σ11 (113)[1-10] symmetric tilt boundary", "note": "At the boundary a lone Al vacancy's lowest form has antisites in r²SCAN. Those weren't sought systematically beside the guest, so the pair may be only metastable, and its values don't compare with that vacancy's.", "r²SCAN": 0.24, "PBEsol": 0.19, "RPBE": 0.23}, {"member": "Σ5 (210)[001] symmetric tilt boundary", "r²SCAN": -0.03, "PBEsol": -0.14, "RPBE": -0.12}, {"member": "Σ3 (112)[1-10] symmetric tilt boundary", "r²SCAN": 0.3, "PBEsol": 0.05, "RPBE": 0.23}, {"member": "Σ5 (310)[001] symmetric tilt boundary", "r²SCAN": -0.04, "PBEsol": -0.13, "RPBE": -0.09}], "agreement": {"margin": 0.05, "all methods": {"on_each_member's_sign": {"agree": 1, "disagree": 0, "too_close_to_tell": 3}, "on_each_pair's_order": {"agree": 4, "disagree": 1, "too_close_to_tell": 1}}, "PBEsol against r²SCAN": {"on_each_member's_sign": {"agree": 1, "disagree": 0, "too_close_to_tell": 3}, "on_each_pair's_order": {"agree": 4, "disagree": 1, "too_close_to_tell": 1}, "mean_difference": -0.125, "mean_absolute_difference_as_percent_of_the_mean_size": 82.0, "mean_absolute_difference_in_changes_between_members_as_percent_of_their_mean_size": 48.1}, "RPBE against r²SCAN": {"on_each_member's_sign": {"agree": 2, "disagree": 0, "too_close_to_tell": 2}, "on_each_pair's_order": {"agree": 4, "disagree": 0, "too_close_to_tell": 2}, "mean_difference": -0.055, "mean_absolute_difference_as_percent_of_the_mean_size": 36.1, "mean_absolute_difference_in_changes_between_members_as_percent_of_their_mean_size": 20.2}}}, {"quantity": "activation energy of that mover's dilute flux in the easiest direction less the perfect crystal's, in eV (with the segregation energy counted)", "methods_and_checks": ["r²SCAN forms and saddles in the DFT code, from a learned potential's search, with the other methods as single points on those structures, scaled to their own lattices. They're at 0 K, with one defect in a small periodic cell. Each migration barrier counts from the lowest state in its own cell, so a boundary that binds the mover can have a higher one than the crystal and still carry more. A migration barrier leaves out the cost of forming the defect. Antisites weren't sought beside a guest, while one of the host's own defects stands for any small group that was found with that atom less or more. Too few measurements could be compared to pass or fail our migration barriers in conducting compounds. The mean error of r²SCAN was 1.56 eV for 3 loosely measured activation energies of guests in films of TiN (205% of their size, with all of ours too high). Such measurements disagree widely, and a film may have open gaps between its grains. "], "members": [{"member": "Σ11 (113)[1-10] symmetric tilt boundary", "note": "At the boundary a lone Al vacancy's lowest form has antisites in r²SCAN. Those weren't sought systematically beside the guest, so the pair may be only metastable, and its values don't compare with that vacancy's.", "r²SCAN": -0.84, "PBEsol": -0.71, "RPBE": -0.62}, {"member": "Σ5 (210)[001] symmetric tilt boundary", "r²SCAN": -2.45, "PBEsol": -2.44, "RPBE": -2.2}, {"member": "Σ3 (112)[1-10] symmetric tilt boundary", "r²SCAN": -1.48, "PBEsol": -1.48, "RPBE": -1.16}, {"member": "Σ5 (310)[001] symmetric tilt boundary", "r²SCAN": -2.51, "PBEsol": -2.44, "RPBE": -2.2}], "agreement": {"margin": 0.05, "all methods": {"on_each_member's_sign": {"agree": 4, "disagree": 0}, "on_each_pair's_order": {"agree": 5, "disagree": 0, "too_close_to_tell": 1}}, "PBEsol against r²SCAN": {"on_each_member's_sign": {"agree": 4, "disagree": 0}, "on_each_pair's_order": {"agree": 5, "disagree": 0, "too_close_to_tell": 1}, "mean_difference": 0.0525, "mean_absolute_difference_as_percent_of_the_mean_size": 2.9, "mean_absolute_difference_in_changes_between_members_as_percent_of_their_mean_size": 7.5}, "RPBE against r²SCAN": {"on_each_member's_sign": {"agree": 4, "disagree": 0}, "on_each_pair's_order": {"agree": 5, "disagree": 0, "too_close_to_tell": 1}, "mean_difference": 0.275, "mean_absolute_difference_as_percent_of_the_mean_size": 15.1, "mean_absolute_difference_in_changes_between_members_as_percent_of_their_mean_size": 6.0}}}]}